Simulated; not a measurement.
{"property": "nucleation of a metal on a surface: a small cluster, flat against heaped", "metal": "Mn", "atoms": 5, "substrate": "Ta(110)", "series": ["Mn clusters on Ta(110), by the number of atoms", "Clusters of 5 atoms on Ta(110), by the metal", "Clusters of 5 Mn atoms, by the substrate"], "slab": "The slab was cut from the bulk crystal, and its lowest 48 atoms are held. Its cell has 96 atoms.", "method": "Plane-wave PAW DFT, with a dipole correction, a 3×3 k-mesh and 0.15 eV of Gaussian smearing, from which the energies are extrapolated to none. r²SCAN+rVV10 (cutoff 510 eV) chose the structures. RPBE (420 eV) and PBEsol (420 eV) relaxed those again wherever they give a value, with no wider search. Each of these has its own lattice constant. In the DFT code each final energy had a search for lower electronic states with collinear spins, which doesn't try every magnetic order. There is no spin–orbit, zero-point or thermal term, and no vibrations were calculated. The free atom is in each method's lowest state, which needn't be the real atom's.", "search": "The learned potentials PET-MAD-S v1.6.0 and PET-OMat-S v1.0.0 (with D3) relaxed 200 random, grown and altered starts, and any that split or came within 4.3 Å of its periodic image was dropped. r²SCAN+rVV10 at 450 eV on a 2×2 k-mesh shifted off Γ began to relax 20 of their low structures, and went on with 8, of which 2 had the full settings. A potential also chose some of the relaxations' steps, but every structure here ends on DFT's own forces (at most 0.06 eV/Å, or 0.08 in the other relaxed methods).", "definitions": "A cluster is heaped if an atom sits on top of others, or stands over 1.2 Å above one and clearly further from the slab, so an upright one counts. Any other is called flat, and can be tilted, puckered or even three-dimensional. Either may be a saddle. One under which a bond of the slab has parted counts apart, as reacted. Reactions, alloying and defects weren't searched for. But for their difference, the energies are of the lower of flat and heaped, and a positive binding is a gain.", "known_errors": "This method missed our own marks against measurements. In r²SCAN+rVV10, dimers' binding on metals had a median error of 47% (0.09 eV; always guessing the measured median gives 34%), too strong in 6 of 14, with the right sign in 10 of 11 changes over 0.1 eV. Lone atoms' binding, nearly all on metals, had a median error of 26% (0.53 eV; always guessing the measured median gives 15%), too strong in 21 of 26, with the right sign in 48 of 62 changes over 0.1 eV. Whether the flat cluster of six is the lower gave the observed wetting in 50 of 59 pairs, and wrongly said 'wets' in 9 and 'does not wet' in 0, while guessing that metals alone are wetted gets 50. No nitride, silica or passivated face was among these. A search of twice the effort from another seed, on 25 random pairs of this sort, ended over 0.1 eV lower for 8 of 129 structures and as much higher for 1 (by at most 1.2 eV, or 11% of that one's binding against free atoms). It found 6 forms that the first hadn't, and missed 3. With a denser mesh (and a metal one layer thicker) or a wider sheet, the binding per atom of 12 clusters of four against free atoms moved by at most 0.09 eV (2%). Heaped less flat moved by at most 0.11 eV (10% of its mean size), but for one case whose new search missed the lowest heap, by 2.0 eV.", "energies_eV": {"heaped less flat, for the whole cluster (positive if flat is lower)": {"r²SCAN+rVV10": 1.31, "RPBE": 1.0, "PBEsol": 0.96}, "binding per atom, against lone adatoms": {"r²SCAN+rVV10": 0.1, "RPBE": 0.11, "PBEsol": 0.24}, "binding of the last atom, against a lone adatom": {"r²SCAN+rVV10": 0.17, "RPBE": 0.16, "PBEsol": 0.43}, "binding per atom, against free atoms": {"r²SCAN+rVV10": 3.55, "RPBE": 3.12, "PBEsol": 4.05}, "binding against two clusters, of 3 and 2 atoms": {"r²SCAN+rVV10": 0.26, "RPBE": 0.23, "PBEsol": 0.5}}, "agreement_on_the_sign": {"heaped less flat, for the whole cluster (positive if flat is lower)": "all 3 methods agree", "binding per atom, against lone adatoms": "all 3 methods agree"}, "changes_of_form": ["The methods' values for the flat cluster are of unlike magnetic states, whose atoms' moments sum to 20.7 μB in r²SCAN+rVV10, 18.5 μB in RPBE and 9.6 μB in PBEsol."], "structures_in_r²SCAN+rVV10": {"surface_cell_ang": [[11.41, -8.07], [7.61, 10.76]], "flat": {"shape": "planar", "raised_atoms": 0, "distances_between_neighbours_ang": [2.88, 2.88, 2.89, 2.94, 2.95], "each_atom's_nearest_in_the_slab_ang": ["Ta 2.61, Ta 2.69", "Ta 2.65, Ta 2.65, Ta 2.99, Ta 3.02", "Ta 2.64, Ta 2.65, Ta 3.02", "Ta 2.61, Ta 2.67", "Ta 2.63, Ta 2.65"], "heights_over_the_clean_slab's_highest_atom_but_H_ang": [2.08, 2.03, 2.06, 2.04, 2.04], "largest_move_of_a_slab_atom_but_H_ang": 0.17, "bader_charge_e": -0.31, "atoms'_Hirshfeld_moments_muB": [4.2, 4.1, 4.1, 4.2, 4.1], "moment_of_the_cell_muB": 16.7, "work_function_eV": 4.13, "binding_within_the_cluster_lifted_off_and_frozen_eV": 3.87, "binding_of_that_frozen_cluster_to_the_slab_eV": 13.87, "distance_to_its_periodic_image_ang": 8.4, "atoms_from_its_middle_ang": ["Mn 1.15 -1.58 0.03", "Mn -2.67 1.06 -0.02", "Mn 0.22 1.15 0.01", "Mn 3.09 1.11 -0.01", "Mn -1.78 -1.75 -0.01"], "nearest_slab_atoms_ang": ["Ta 2.12 -0.27 -2.00", "Ta -0.79 -0.29 -1.96", "Ta 1.28 2.51 -2.00", "Ta -2.73 -3.09 -2.09", "Ta -3.66 -0.39 -2.00", "Ta -1.61 2.48 -1.99", "Ta 4.13 2.46 -2.08", "Ta 0.14 -3.05 -1.98", "Ta -4.51 2.37 -1.98", "Ta 4.97 -0.27 -1.99", "Ta 3.03 -2.96 -1.98"]}, "heaped": {"shape": "three-dimensional", "raised_atoms": 1, "distances_between_neighbours_ang": [2.6, 2.61, 2.74, 2.74, 2.89, 2.89, 2.89, 2.89], "each_atom's_nearest_in_the_slab_ang": ["Ta 2.60, Ta 2.69", "Ta 2.69, Ta 2.69, Ta 2.93", "Ta 3.66", "Ta 2.69, Ta 2.69, Ta 2.93", "Ta 2.60, Ta 2.69"], "heights_over_the_clean_slab's_highest_atom_but_H_ang": [2.01, 2.1, 3.78, 2.1, 2.01], "largest_move_of_a_slab_atom_but_H_ang": 0.16, "bader_charge_e": -0.27, "atoms'_Hirshfeld_moments_muB": [3.9, 4.1, -4.4, 4.1, 3.9], "moment_of_the_cell_muB": 9.0, "work_function_eV": 4.31, "binding_within_the_cluster_lifted_off_and_frozen_eV": 5.41, "binding_of_that_frozen_cluster_to_the_slab_eV": 11.02, "distance_to_its_periodic_image_ang": 9.3, "atoms_from_its_middle_ang": ["Mn 1.10 1.56 -0.39", "Mn -1.77 1.25 -0.30", "Mn 0.00 0.00 1.38", "Mn 1.77 -1.25 -0.30", "Mn -1.11 -1.56 -0.39"], "nearest_slab_atoms_ang": ["Ta 1.98 2.80 -2.50", "Ta -1.98 -2.80 -2.49", "Ta 2.90 0.07 -2.35", "Ta -0.90 2.76 -2.35", "Ta 0.90 -2.76 -2.35", "Ta -2.90 -0.07 -2.35", "Ta 0.00 0.00 -2.28", "Ta 3.75 -2.65 -2.32", "Ta -3.75 2.65 -2.32"]}}, "lone_adatom": {"binding_against_the_free_atom_eV": {"r²SCAN+rVV10": 3.45, "RPBE": 3.01, "PBEsol": 3.81}, "in_r²SCAN+rVV10": {"each_atom's_nearest_in_the_slab_ang": ["Ta 2.65, Ta 2.65, Ta 3.03, Ta 3.03"], "heights_over_the_clean_slab's_highest_atom_but_H_ang": [2.01], "largest_move_of_a_slab_atom_but_H_ang": 0.07, "bader_charge_e": -0.01, "atoms'_Hirshfeld_moments_muB": [4.2], "moment_of_the_cell_muB": 2.8, "work_function_eV": 4.69}}, "free_atom's_unpaired_electrons": {"r²SCAN+rVV10": 5.0, "RPBE": 5.0, "PBEsol": 5.0}, "clean_slab_in_r²SCAN+rVV10": {"work_function_eV": 4.99}, "other_runs": "Those of the lone adatom, the clean slab and the other references are in this pair's record of two atoms, and each smaller cluster's in its own.", "run_times": ["search for a cluster's structures on the learned potential PET-MAD-S v1.6.0 (101 atoms): 453 s on 8 vCPUs (AMD EPYC).", "search for a cluster's structures on the learned potential PET-OMat-S v1.0.0 (101 atoms): 465 s on 8 vCPUs (AMD EPYC).", "r²SCAN+rVV10 points of a first look at a cluster (first steps chosen on PET-MAD-S v1.6.0, corrected to them), in the DFT code, 12 runs (101 atoms): 825 to 2,189 s each on 32 vCPUs (AMD EPYC, AMD EPYC 9755, Intel Xeon).", "r²SCAN+rVV10 points of a first look at a cluster (first steps chosen on PET-OMat-S v1.0.0, corrected to them), in the DFT code, 4 runs (101 atoms): 1,310 to 4,410 s each on 16 vCPUs (AMD EPYC, AMD EPYC 9755, Intel Xeon).", "r²SCAN+rVV10 points of a first look at a cluster (first steps chosen on PET-OMat-S v1.0.0, corrected to them), in the DFT code, 4 runs (101 atoms): 605 to 1,881 s each on 32 vCPUs (AMD EPYC, AMD EPYC 9755, Intel Xeon).", "r²SCAN+rVV10 points that relax a cluster (first steps chosen on PET-OMat-S v1.0.0, corrected to them), in the DFT code, 3 runs (101 atoms): 1,459 to 2,252 s each on 32 vCPUs (AMD EPYC 9755).", "r²SCAN+rVV10 points that relax a cluster (first steps chosen on PET-MAD-S v1.6.0, corrected to them), in the DFT code, 3 runs (101 atoms): 2,571 to 3,941 s each on 32 vCPUs (AMD EPYC 9755).", "r²SCAN+rVV10 points that relax a cluster (first steps chosen on PET-OMat-S v1.0.0, corrected to them), in the DFT code (101 atoms): 1,837 s on 16 vCPUs (Intel Xeon).", "r²SCAN+rVV10 points that relax a cluster (first steps chosen on PET-MAD-S v1.6.0, corrected to them), in the DFT code (101 atoms): 2,511 s on 16 vCPUs (AMD EPYC).", "r²SCAN+rVV10 points that relax a cluster, with the search for lower states (first steps chosen on PET-OMat-S v1.0.0, corrected to them), in the DFT code, 2 runs (101 atoms): 4,224 to 6,663 s each on 32 vCPUs (AMD EPYC, Intel Xeon).", "RPBE points that relax a cluster, with the search for lower states (first steps chosen on PET-OMat-S v1.0.0, corrected to them), in the DFT code, 2 runs (101 atoms): 2,200 to 3,541 s each on 32 vCPUs (AMD EPYC, Intel Xeon).", "PBEsol points that relax a cluster, with the search for lower states (first steps chosen on PET-OMat-S v1.0.0, corrected to them), in the DFT code, 2 runs (101 atoms): 1,535 to 4,153 s each on 32 vCPUs (AMD EPYC, Intel Xeon).", "r²SCAN+rVV10 single points of a cluster lifted off its slab, with the search for lower states, in the DFT code, 2 runs (5 atoms): 396 to 625 s each on 8 vCPUs (Intel Xeon)."]}